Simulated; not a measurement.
{"material": "amorphous Si₅₇Al₄₃ oxynitride with 33% N", "family": "silicate, aluminate and oxynitride glasses", "design": {"Al": 43, "Mg": 0, "Sr": 0, "La": 0, "Y": 0, "Sc": 0, "Ta": 0, "Ti": 0, "nitrogen": 33}, "nominal_atomic_percent": {"Si": 22.51, "Al": 16.98, "O": 40.54, "N": 19.97}, "method": "One small cell of this glass, which a learned potential quenched from the melt. r²SCAN in the DFT code relaxed the atoms without spin, in a cell whose volume the potential had set, and HSE06 was run on the result. A gap lies between a cell's highest filled and lowest empty levels at Γ, so tail and defect states count. The formation energy is from the elements' crystals and O₂ and N₂ molecules, with no correction. The quench is many orders of magnitude faster than any real melt's, and the glass has no hydrogen or pores, so a deposited film may be denser or lighter. This composition may crystallise, unmix or lose nitrogen when it is really melted.", "check_against_measurements": "None of these values has been checked against measurements.", "atoms_in_the_cell": {"Al": 14, "N": 16, "O": 33, "Si": 18}, "shows_crystalline_order": false, "formation_energy_ev_per_atom": -2.292, "r2scan_gap_ev": 3.582, "hse06_gap_ev": 4.484, "relaxation": {"converged": true, "steps": 8, "energy_change_ev": -0.111, "largest_force_left_ev_per_angstrom": 0.032}, "structure_from_the_learned_potential": {"cubic_cell_side_angstrom": 9.931, "positions_angstrom": {"Al": [[5.031, 3.357, 1.949], [3.94, 2.279, 5.558], [0.93, 3.385, 9.291], [3.431, 4.109, 8.356], [8.814, 8.981, 7.459], [1.739, 7.862, 0.728], [0.398, 5.737, 7.95], [8.852, 6.669, 5.758], [6.895, 1.663, 7.065], [6.306, 2.0, 4.44], [2.716, 6.426, 4.352], [6.109, 8.612, 6.616], [5.934, 9.682, 9.059], [2.078, 4.168, 2.572]], "N": [[4.594, 2.495, 3.738], [9.145, 4.829, 6.156], [9.3, 1.363, 1.626], [2.772, 0.875, 5.651], [6.758, 3.038, 1.162], [0.474, 9.792, 6.769], [4.865, 3.367, 9.271], [7.113, 9.898, 7.587], [1.573, 4.965, 4.258], [6.88, 0.276, 0.636], [8.546, 5.978, 1.518], [3.464, 7.19, 0.283], [0.174, 7.259, 6.98], [7.358, 3.135, 8.029], [3.754, 4.661, 1.89], [1.922, 2.286, 2.708]], "O": [[2.293, 8.152, 5.235], [0.84, 2.692, 5.957], [1.484, 9.622, 0.601], [2.584, 2.618, 9.198], [0.221, 1.828, 9.121], [4.874, 8.881, 5.424], [6.38, 5.022, 6.312], [4.128, 1.747, 1.366], [9.159, 9.337, 9.446], [7.153, 1.268, 3.183], [3.959, 3.751, 6.587], [8.523, 8.577, 2.088], [3.486, 9.867, 3.312], [7.551, 2.699, 5.557], [0.674, 6.713, 9.637], [4.151, 6.085, 5.295], [9.559, 3.241, 3.701], [5.483, 1.541, 6.0], [5.217, 8.167, 8.175], [7.243, 7.697, 9.842], [0.973, 4.342, 1.093], [5.782, 6.468, 1.73], [8.961, 6.952, 4.097], [0.329, 0.752, 4.238], [4.216, 5.806, 7.903], [1.756, 4.632, 8.147], [0.866, 7.233, 2.157], [3.421, 7.107, 2.924], [6.738, 5.25, 9.496], [2.614, 8.046, 7.814], [7.63, 7.749, 6.424], [4.446, 0.625, 8.932], [9.416, 4.65, 9.13]], "Si": [[7.03, 6.282, 0.739], [0.28, 1.864, 3.028], [4.781, 5.207, 6.408], [7.504, 1.546, 1.625], [0.361, 3.991, 5.003], [3.861, 7.333, 8.588], [7.68, 4.008, 6.593], [7.968, 8.955, 0.634], [9.238, 7.19, 2.572], [6.533, 3.626, 9.456], [9.86, 5.502, 0.562], [0.21, 0.638, 0.25], [1.421, 8.364, 6.737], [3.45, 9.406, 4.901], [3.397, 1.503, 2.866], [4.009, 1.968, 9.651], [1.047, 1.068, 5.699], [4.11, 6.328, 1.689]]}}, "structure_relaxed_by_dft": {"cubic_cell_side_angstrom": 9.931, "positions_angstrom": {"Al": [[5.037, 3.372, 1.962], [3.912, 2.282, 5.56], [0.951, 3.389, 9.302], [3.458, 4.093, 8.37], [8.795, 9.0, 7.458], [1.771, 7.884, 0.794], [0.511, 5.836, 8.089], [8.848, 6.644, 5.769], [6.861, 1.675, 7.049], [6.258, 1.966, 4.426], [2.68, 6.429, 4.329], [6.111, 8.61, 6.616], [5.932, 9.687, 9.06], [2.091, 4.136, 2.578]], "N": [[4.577, 2.518, 3.746], [9.072, 4.806, 6.025], [9.295, 1.334, 1.61], [2.755, 0.868, 5.626], [6.77, 3.061, 1.168], [0.46, 9.779, 6.745], [4.891, 3.36, 9.268], [7.101, 9.91, 7.57], [1.558, 4.955, 4.231], [6.881, 0.293, 0.62], [8.557, 5.999, 1.558], [3.467, 7.175, 0.288], [0.199, 7.223, 6.983], [7.346, 3.144, 8.008], [3.753, 4.666, 1.898], [1.922, 2.257, 2.718]], "O": [[2.276, 8.158, 5.206], [0.827, 2.695, 5.92], [1.492, 9.631, 0.603], [2.603, 2.622, 9.22], [0.225, 1.833, 9.109], [4.864, 8.867, 5.433], [6.337, 4.984, 6.244], [4.164, 1.756, 1.376], [9.164, 9.338, 9.438], [7.128, 1.267, 3.169], [3.928, 3.753, 6.586], [8.552, 8.596, 2.089], [3.517, 9.856, 3.303], [7.522, 2.645, 5.552], [0.694, 6.731, 9.709], [4.115, 6.083, 5.274], [9.558, 3.216, 3.652], [5.447, 1.534, 5.991], [5.224, 8.165, 8.189], [7.25, 7.709, 9.877], [0.977, 4.336, 1.105], [5.779, 6.447, 1.737], [8.973, 7.038, 4.133], [0.303, 0.735, 4.233], [4.239, 5.798, 7.895], [1.795, 4.65, 8.192], [0.89, 7.247, 2.211], [3.42, 7.114, 2.913], [6.754, 5.268, 9.494], [2.618, 8.01, 7.788], [7.638, 7.724, 6.482], [4.442, 0.627, 8.938], [9.457, 4.688, 9.133]], "Si": [[7.046, 6.286, 0.761], [0.274, 1.831, 3.014], [4.742, 5.198, 6.381], [7.504, 1.563, 1.624], [0.324, 3.988, 4.955], [3.865, 7.325, 8.59], [7.659, 3.988, 6.542], [7.978, 8.979, 0.649], [9.259, 7.228, 2.609], [6.556, 3.641, 9.456], [9.853, 5.494, 0.606], [0.218, 0.637, 0.232], [1.417, 8.356, 6.712], [3.449, 9.403, 4.89], [3.412, 1.497, 2.866], [4.022, 1.967, 9.667], [1.034, 1.071, 5.675], [4.117, 6.316, 1.696]]}}, "run_times": ["a learned potential's quench at 7 K/ps in LAMMPS, 4 melts to a run, 4 runs (400 atoms): 4,611 to 5,415 s each on 4 vCPUs (AMD EPYC).", "a learned potential's quench of 6 small cells in LAMMPS (81 atoms): 359 s on 4 vCPUs (AMD EPYC).", "r²SCAN relaxation, 6 runs (81 atoms): 28 to 59 s each on 16 vCPUs (AMD EPYC, Intel Xeon).", "r²SCAN single point, 6 runs (81 atoms): 6 to 12 s each on 16 vCPUs (AMD EPYC, Intel Xeon).", "HSE06 single point, 6 runs (81 atoms): 13 to 23 s each on 16 vCPUs (AMD EPYC, Intel Xeon)."]}